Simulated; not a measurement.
{"series": "Thermal ALD on Pt(111) with HCHO", "what_changes": "the metal's precursor", "about": "These values are gathered from the members' own records, and the series may have further members that aren't given here. A pair of members is compared in the methods that have both. The methods disagree on it if two put it in opposite orders, each by more than any stated margin, and it's otherwise too close to tell if one is within that margin. Signs are counted likewise. A percentage is null where the mean size is within the margin. Agreement between methods doesn't show that they're right.", "quantities": [{"quantity": "the lowest temperature at which the film grows, limited or not, in K", "methods_and_checks": ["Our own mean-field simulations of thermal ALD on one face of the film, every 25 °C from 50 to 650 °C, with rate constants from plane-wave DFT: rev-vdW-DF2's structures and vibrations, and each functional's single points. Doses are 10 Pa of the precursor for 2 s and 100 Pa of each co-reactant for 10 s. optB88-vdW is close kin to rev-vdW-DF2, and RPBE has no dispersion, which can give a molecule a false barrier to landing. The model has only the film's own surface and buries free carbon only where a quantity says so, so it can miss the decomposition that ends a real window. It assumes that by-products never return, so that an uphill cycle can run, that a dose of Si or B limits itself, and that just one layer of a compound film can react in a cycle, and mixes freely. It also assumes that H and a co-reactant's own species don't crowd the precursor's, though in DFT's layers they do. Many windows rest on that, so a note gives rev-vdW-DF2's value with shared crowding where it differs. Each cycle has its own list of steps, whose choice can change a carbon-bearing precursor's growth hundreds of times, and decide whether there is any. A full layer can jam, since a step's products need their whole size in it, which can give a false lack of growth. Growth can be very sensitive to those sizes: making one residue 7% smaller cut one cycle's a hundredfold, and giving fragments that differ only in H their own sizes, in place of one, moved some onsets by over 200 K, in several functionals alike. Growth counts as the film's where it's near its composition, the precursor doesn't go on depositing with its residues, and no one foreign solid stays favoured, with over one atom a nm² of its foreign elements on the face, through all the doses (in unlimited growth, the precursor's) of the last cycle, or of most of the last ones where they swing. One usually is after some dose, so a real film may be impure. Growth doesn't count as self-limited where a longer dose of the precursor, or of a co-reactant with Al or Zn, was found to raise the deposit steeply, to several layers. All four functionals put every checked deposition from a halide, a carbonyl or RuO4 too far uphill, by about half of its enthalpy's mean size, so a lack of growth, or etching, may be false even where they agree. This model missed our pass mark against published processes (70% of each outcome right, and temperatures within 50 K, better than guessing their median and 75% in order). So did an earlier version, whose cases guided its changes. It ran at its own doses, on flat faces, and is fitted to no case, but wasn't built blind to any. Growth counted, self-limited or not, at any temperature that the paper tried, unless one foreign solid stayed favoured. The figures are rev-vdW-DF2's. Its new cases are too few for a pass. Of 6 processes that grew the metal, it grew it in 3, but all of those are just old cases with one more dose. In 6 that grew an oxide or a nitride, it grew no metal, but nothing else either. For 7 precursors, its temperatures of decomposition were a mean 219 K from the published ones (42% of the absolute temperature; +162 K with its sign), or 120 K (23%; +40 K) if their carbon can become graphite, against 85 K for guessing their median. Many of the published ones are only upper bounds, and one is disputed. On the old cases, which are no test of the changes, it grew the metal in 19 of the 24 that did (RPBE in 4, and rev-vdW-DF2 in 2 if every adsorbate crowds every other), and wrongly in 3 of the 11 that didn't. It was off by 78 K (16%; +58 K) in 18 lowest reported temperatures of growth, against 47 K for guessing, and by 267 K (50%; +255 K) in 8 of decomposition, or 126 K (24%; +37 K) with graphite, against 86 K. Temperatures outside 50 to 650 °C count as those ends, and without graphite 9 of the 15 precursors didn't decompose below 650 °C. Most of the processes that grew the metal burn the ligands of Ru, Rh or Ir, and none confirms the model's growth from a chloride, or of a silicide or an aluminide. The model also missed our pass mark on published processes for Co, Cu, Ni, Pt, W and four nitrides, with no silicide or aluminide among them. They were listed beforehand, but the model was then changed after runs on closely related cycles, and a few weren't calculated. In rev-vdW-DF2 it grew the metal in 13 of 15 that did (7 if every adsorbate crowds every other, and 4 in RPBE), though two of those were only a Cu precursor's own decomposition. The count stayed at 13 until more of nitrogen's steps were added, which made it 14, but that came after these results had been seen, so the gain is no test. It grew the metal in just 2 of 12 more that had been set aside as poorer tests. It grew a conducting nitride in 2 of 10 that did, and only from 450 °C. Of 28 that gave an oxide, another nitride or nothing, it wrongly grew the conductor in 11 (4 with that crowding), and nothing in 14. With O₂ or O₃ as the only co-reactant, all 12 processes of Co, Cu, Ni and W really gave oxides, but it gave the metal in 7. It was off by a mean 122 K (23% of the absolute temperature; +89 K with its sign) in 11 lowest reported temperatures of growth, most of all on the nitrides, against 79 K for guessing their median. In 11 temperatures of decomposition, many only bounds and none on Cu or Ni, it was off by 264 K (51%; +264 K), or 135 K (26%; +84 K) with graphite, against 66 K. Those figures count as 650 °C the 2 that didn't grow below that, and the 7 that didn't decompose (1 with graphite)."], "members": [{"member": "Pt(CH2CHCH2)2", "note": "None up to 923 K in rev-vdW-DF2, optB88-vdW and RPBE. Perhaps lower in r²SCAN+rVV10. The cycles already deposit from 323 K in rev-vdW-DF2 (solid C), 323 K in optB88-vdW (solid C) and 473 K in RPBE (solid C), and only the favouring of that solid keeps this from counting. How much of it would form wasn't calculated. As the precursor lands, a ligand already lets go of much of its hold on the metal, so its binding includes that, and its first barriers aren't those of the whole molecule. Whether a search finds such a form is partly chance, and can make similar precursors' binding differ by over 2 eV. The precursor's carbon has no sink in the model's main runs, so any that stays shuts the face, and limits the growth by assumption. A lack of deposition by the precursor alone, or a window's upper end, is therefore no sign that it's stable. In the other limit, if its carbon can also become graphite with no barrier, which may be too easy, the precursor alone first goes on depositing at 50 °C in rev-vdW-DF2. Only bare C atoms and chains become graphite, so any other fragments can jam the face, and delay that by over 100 K. Growth counts as self-limited at 300 to 325 °C in rev-vdW-DF2; 350 to 400 °C in r²SCAN+rVV10; 250 to 275 °C in optB88-vdW, though it's unlimited at a lower temperature. Only thresholds tell the two apart, so it may still rise in step with the dose. ", "r²SCAN+rVV10": 323.0}, {"member": "Pt(CH3)2(CO)2", "note": "None up to 923 K in rev-vdW-DF2, r²SCAN+rVV10, optB88-vdW and RPBE. The cycles already deposit from 398 K in rev-vdW-DF2 (solid C), 323 K in r²SCAN+rVV10 (solid C), 423 K in optB88-vdW (solid C) and 373 K in RPBE (solid C), and only the favouring of that solid keeps this from counting. How much of it would form wasn't calculated. The precursor's carbon has no sink in the model's main runs, so any that stays shuts the face, and limits the growth by assumption. A lack of deposition by the precursor alone, or a window's upper end, is therefore no sign that it's stable. In the other limit, if its carbon can also become graphite with no barrier, which may be too easy, the precursor alone first goes on depositing at 125 °C in rev-vdW-DF2. Only bare C atoms and chains become graphite, so any other fragments can jam the face, and delay that by over 100 K."}, {"member": "Pt(CH3)2(cod)", "note": "None up to 923 K in rev-vdW-DF2, r²SCAN+rVV10, optB88-vdW and RPBE. The cycles already deposit from 848 K in rev-vdW-DF2 (solid C), 898 K in r²SCAN+rVV10 (solid C) and 798 K in optB88-vdW (solid C), and only the favouring of that solid keeps this from counting. How much of it would form wasn't calculated. As the precursor lands, a ligand already lets go of much of its hold on the metal, so its binding includes that, and its first barriers aren't those of the whole molecule. Whether a search finds such a form is partly chance, and can make similar precursors' binding differ by over 2 eV. The precursor's carbon has no sink in the model's main runs, so any that stays shuts the face, and limits the growth by assumption. A lack of deposition by the precursor alone, or a window's upper end, is therefore no sign that it's stable. In the other limit, if its carbon can also become graphite with no barrier, which may be too easy, the precursor alone first goes on depositing at 450 °C in rev-vdW-DF2. Only bare C atoms and chains become graphite, so any other fragments can jam the face, and delay that by over 100 K."}, {"member": "Pt(CH3)3Cp", "note": "None up to 923 K in rev-vdW-DF2, r²SCAN+rVV10, optB88-vdW and RPBE. The cycles already deposit from 823 K in rev-vdW-DF2 (solid C), 898 K in r²SCAN+rVV10 (solid C) and 773 K in optB88-vdW (solid C), and only the favouring of that solid keeps this from counting. How much of it would form wasn't calculated. As the precursor lands, a ligand already lets go of much of its hold on the metal, so its binding includes that, and its first barriers aren't those of the whole molecule. Whether a search finds such a form is partly chance, and can make similar precursors' binding differ by over 2 eV. The precursor's carbon has no sink in the model's main runs, so any that stays shuts the face, and limits the growth by assumption. A lack of deposition by the precursor alone, or a window's upper end, is therefore no sign that it's stable. In the other limit, if its carbon can also become graphite with no barrier, which may be too easy, the precursor alone first goes on depositing at 425 °C in rev-vdW-DF2. Only bare C atoms and chains become graphite, so any other fragments can jam the face, and delay that by over 100 K."}, {"member": "Pt(MeCp)(CH3)3", "note": "None up to 923 K in rev-vdW-DF2, r²SCAN+rVV10, optB88-vdW and RPBE. The cycles already deposit from 848 K in rev-vdW-DF2 (solid C), 898 K in r²SCAN+rVV10 (solid C) and 798 K in optB88-vdW (solid C), and only the favouring of that solid keeps this from counting. How much of it would form wasn't calculated. The precursor's carbon has no sink in the model's main runs, so any that stays shuts the face, and limits the growth by assumption. A lack of deposition by the precursor alone, or a window's upper end, is therefore no sign that it's stable. In the other limit, if its carbon can also become graphite with no barrier, which may be too easy, the precursor alone first goes on depositing at 425 °C in rev-vdW-DF2. Only bare C atoms and chains become graphite, so any other fragments can jam the face, and delay that by over 100 K."}, {"member": "Pt(PF3)4", "note": "None up to 923 K in RPBE. Perhaps lower in rev-vdW-DF2 and optB88-vdW. Its outcome depends on steps whose tops weren't found.", "rev-vdW-DF2": 323.0, "r²SCAN+rVV10": 348.0, "optB88-vdW": 323.0}, {"member": "Pt(acac)2", "note": "None up to 923 K in rev-vdW-DF2, r²SCAN+rVV10, optB88-vdW and RPBE. The cycles already deposit from 473 K in rev-vdW-DF2 (solid C), 498 K in r²SCAN+rVV10 (solid C) and 473 K in optB88-vdW (solid C), and only the favouring of that solid keeps this from counting. How much of it would form wasn't calculated. The precursor's carbon has no sink in the model's main runs, so any that stays shuts the face, and limits the growth by assumption. A lack of deposition by the precursor alone, or a window's upper end, is therefore no sign that it's stable. In the other limit, if its carbon can also become graphite with no barrier, which may be too easy, the precursor alone first goes on depositing at 175 °C in rev-vdW-DF2. Only bare C atoms and chains become graphite, so any other fragments can jam the face, and delay that by over 100 K."}, {"member": "PtF6", "note": "None up to 923 K in RPBE. With shared crowding, 398 K. At 100 °C rev-vdW-DF2 favours solid PtF4 after PtF6, by 0.26 eV an atom. The model keeps such atoms on top, for another dose to remove, so a real film may be less pure, or that solid. PtF4 or PtF5 leaves as fast as its vapour pressure in the model allows at 50 to 75 °C in rev-vdW-DF2; 175 to 225 °C in r²SCAN+rVV10; 100 to 150 °C in optB88-vdW. That rate is an upper bound, and the pressure can be several powers of ten off, so any etching, onset or end of growth there is unsure. At 125 to 150 °C in r²SCAN+rVV10 the cycles don't settle, but swing, and their mean is given. Such swings need the model's uniform layer, and may not be real.", "rev-vdW-DF2": 348.0, "r²SCAN+rVV10": 398.0, "optB88-vdW": 398.0}], "agreement": {"margin": 25.0, "all methods": {"on_each_member's_sign": {"agree": 2, "disagree": 0}, "on_each_pair's_order": {"agree": 0, "disagree": 0, "too_close_to_tell": 1}}, "rev-vdW-DF2 against r²SCAN+rVV10": {"on_each_member's_sign": {"agree": 2, "disagree": 0}, "on_each_pair's_order": {"agree": 0, "disagree": 0, "too_close_to_tell": 1}, "mean_difference": -37.5, "mean_absolute_difference_as_percent_of_the_mean_size": 10.1, "mean_absolute_difference_in_changes_between_members_as_percent_of_their_mean_size": 50.0}, "optB88-vdW against r²SCAN+rVV10": {"on_each_member's_sign": {"agree": 2, "disagree": 0}, "on_each_pair's_order": {"agree": 1, "disagree": 0}, "mean_difference": -12.5, "mean_absolute_difference_as_percent_of_the_mean_size": 3.4, "mean_absolute_difference_in_changes_between_members_as_percent_of_their_mean_size": 50.0}}}, {"quantity": "the lowest temperature at which the precursor by itself goes on depositing its metal, or a carbide, nitride, oxide or phosphide of it, in K", "methods_and_checks": ["Our own mean-field simulations of thermal ALD on one face of the film, every 25 °C from 50 to 650 °C, with rate constants from plane-wave DFT: rev-vdW-DF2's structures and vibrations, and each functional's single points. Doses are 10 Pa of the precursor for 2 s and 100 Pa of each co-reactant for 10 s. optB88-vdW is close kin to rev-vdW-DF2, and RPBE has no dispersion, which can give a molecule a false barrier to landing. The model has only the film's own surface and buries free carbon only where a quantity says so, so it can miss the decomposition that ends a real window. It assumes that by-products never return, so that an uphill cycle can run, that a dose of Si or B limits itself, and that just one layer of a compound film can react in a cycle, and mixes freely. It also assumes that H and a co-reactant's own species don't crowd the precursor's, though in DFT's layers they do. Many windows rest on that, so a note gives rev-vdW-DF2's value with shared crowding where it differs. Each cycle has its own list of steps, whose choice can change a carbon-bearing precursor's growth hundreds of times, and decide whether there is any. A full layer can jam, since a step's products need their whole size in it, which can give a false lack of growth. Growth can be very sensitive to those sizes: making one residue 7% smaller cut one cycle's a hundredfold, and giving fragments that differ only in H their own sizes, in place of one, moved some onsets by over 200 K, in several functionals alike. Growth counts as the film's where it's near its composition, the precursor doesn't go on depositing with its residues, and no one foreign solid stays favoured, with over one atom a nm² of its foreign elements on the face, through all the doses (in unlimited growth, the precursor's) of the last cycle, or of most of the last ones where they swing. One usually is after some dose, so a real film may be impure. Growth doesn't count as self-limited where a longer dose of the precursor, or of a co-reactant with Al or Zn, was found to raise the deposit steeply, to several layers. All four functionals put every checked deposition from a halide, a carbonyl or RuO4 too far uphill, by about half of its enthalpy's mean size, so a lack of growth, or etching, may be false even where they agree. This model missed our pass mark against published processes (70% of each outcome right, and temperatures within 50 K, better than guessing their median and 75% in order). So did an earlier version, whose cases guided its changes. It ran at its own doses, on flat faces, and is fitted to no case, but wasn't built blind to any. Growth counted, self-limited or not, at any temperature that the paper tried, unless one foreign solid stayed favoured. The figures are rev-vdW-DF2's. Its new cases are too few for a pass. Of 6 processes that grew the metal, it grew it in 3, but all of those are just old cases with one more dose. In 6 that grew an oxide or a nitride, it grew no metal, but nothing else either. For 7 precursors, its temperatures of decomposition were a mean 219 K from the published ones (42% of the absolute temperature; +162 K with its sign), or 120 K (23%; +40 K) if their carbon can become graphite, against 85 K for guessing their median. Many of the published ones are only upper bounds, and one is disputed. On the old cases, which are no test of the changes, it grew the metal in 19 of the 24 that did (RPBE in 4, and rev-vdW-DF2 in 2 if every adsorbate crowds every other), and wrongly in 3 of the 11 that didn't. It was off by 78 K (16%; +58 K) in 18 lowest reported temperatures of growth, against 47 K for guessing, and by 267 K (50%; +255 K) in 8 of decomposition, or 126 K (24%; +37 K) with graphite, against 86 K. Temperatures outside 50 to 650 °C count as those ends, and without graphite 9 of the 15 precursors didn't decompose below 650 °C. Most of the processes that grew the metal burn the ligands of Ru, Rh or Ir, and none confirms the model's growth from a chloride, or of a silicide or an aluminide. The model also missed our pass mark on published processes for Co, Cu, Ni, Pt, W and four nitrides, with no silicide or aluminide among them. They were listed beforehand, but the model was then changed after runs on closely related cycles, and a few weren't calculated. In rev-vdW-DF2 it grew the metal in 13 of 15 that did (7 if every adsorbate crowds every other, and 4 in RPBE), though two of those were only a Cu precursor's own decomposition. The count stayed at 13 until more of nitrogen's steps were added, which made it 14, but that came after these results had been seen, so the gain is no test. It grew the metal in just 2 of 12 more that had been set aside as poorer tests. It grew a conducting nitride in 2 of 10 that did, and only from 450 °C. Of 28 that gave an oxide, another nitride or nothing, it wrongly grew the conductor in 11 (4 with that crowding), and nothing in 14. With O₂ or O₃ as the only co-reactant, all 12 processes of Co, Cu, Ni and W really gave oxides, but it gave the metal in 7. It was off by a mean 122 K (23% of the absolute temperature; +89 K with its sign) in 11 lowest reported temperatures of growth, most of all on the nitrides, against 79 K for guessing their median. In 11 temperatures of decomposition, many only bounds and none on Cu or Ni, it was off by 264 K (51%; +264 K), or 135 K (26%; +84 K) with graphite, against 66 K. Those figures count as 650 °C the 2 that didn't grow below that, and the 7 that didn't decompose (1 with graphite)."], "members": [{"member": "Pt(CH2CHCH2)2", "note": "Perhaps lower in rev-vdW-DF2, r²SCAN+rVV10 and optB88-vdW. As the precursor lands, a ligand already lets go of much of its hold on the metal, so its binding includes that, and its first barriers aren't those of the whole molecule. Whether a search finds such a form is partly chance, and can make similar precursors' binding differ by over 2 eV. The precursor's carbon has no sink in the model's main runs, so any that stays shuts the face, and limits the growth by assumption. A lack of deposition by the precursor alone, or a window's upper end, is therefore no sign that it's stable. In the other limit, if its carbon can also become graphite with no barrier, which may be too easy, the precursor alone first goes on depositing at 50 °C in rev-vdW-DF2. Only bare C atoms and chains become graphite, so any other fragments can jam the face, and delay that by over 100 K.", "rev-vdW-DF2": 323.0, "r²SCAN+rVV10": 323.0, "optB88-vdW": 323.0, "RPBE": 473.0}, {"member": "Pt(CH3)2(CO)2", "note": "With shared crowding, 473 K. The precursor's carbon has no sink in the model's main runs, so any that stays shuts the face, and limits the growth by assumption. A lack of deposition by the precursor alone, or a window's upper end, is therefore no sign that it's stable. In the other limit, if its carbon can also become graphite with no barrier, which may be too easy, the precursor alone first goes on depositing at 125 °C in rev-vdW-DF2. Only bare C atoms and chains become graphite, so any other fragments can jam the face, and delay that by over 100 K.", "rev-vdW-DF2": 398.0, "r²SCAN+rVV10": 398.0, "optB88-vdW": 398.0, "RPBE": 398.0}, {"member": "Pt(CH3)2(cod)", "note": "No temperature can be given in rev-vdW-DF2, r²SCAN+rVV10, optB88-vdW and RPBE. As the precursor lands, a ligand already lets go of much of its hold on the metal, so its binding includes that, and its first barriers aren't those of the whole molecule. Whether a search finds such a form is partly chance, and can make similar precursors' binding differ by over 2 eV. The precursor's carbon has no sink in the model's main runs, so any that stays shuts the face, and limits the growth by assumption. A lack of deposition by the precursor alone, or a window's upper end, is therefore no sign that it's stable. In the other limit, if its carbon can also become graphite with no barrier, which may be too easy, the precursor alone first goes on depositing at 450 °C in rev-vdW-DF2. Only bare C atoms and chains become graphite, so any other fragments can jam the face, and delay that by over 100 K."}, {"member": "Pt(CH3)3Cp", "note": "No temperature can be given in rev-vdW-DF2, r²SCAN+rVV10 and RPBE. As the precursor lands, a ligand already lets go of much of its hold on the metal, so its binding includes that, and its first barriers aren't those of the whole molecule. Whether a search finds such a form is partly chance, and can make similar precursors' binding differ by over 2 eV. The precursor's carbon has no sink in the model's main runs, so any that stays shuts the face, and limits the growth by assumption. A lack of deposition by the precursor alone, or a window's upper end, is therefore no sign that it's stable. In the other limit, if its carbon can also become graphite with no barrier, which may be too easy, the precursor alone first goes on depositing at 425 °C in rev-vdW-DF2. Only bare C atoms and chains become graphite, so any other fragments can jam the face, and delay that by over 100 K.", "optB88-vdW": 923.0}, {"member": "Pt(MeCp)(CH3)3", "note": "No temperature can be given in rev-vdW-DF2, r²SCAN+rVV10 and RPBE. The precursor's carbon has no sink in the model's main runs, so any that stays shuts the face, and limits the growth by assumption. A lack of deposition by the precursor alone, or a window's upper end, is therefore no sign that it's stable. In the other limit, if its carbon can also become graphite with no barrier, which may be too easy, the precursor alone first goes on depositing at 425 °C in rev-vdW-DF2. Only bare C atoms and chains become graphite, so any other fragments can jam the face, and delay that by over 100 K.", "optB88-vdW": 923.0}, {"member": "Pt(PF3)4", "note": "None up to 923 K in RPBE. Perhaps lower in rev-vdW-DF2, r²SCAN+rVV10 and optB88-vdW. Its outcome depends on steps whose tops weren't found.", "rev-vdW-DF2": 323.0, "r²SCAN+rVV10": 323.0, "optB88-vdW": 323.0}, {"member": "Pt(acac)2", "note": "No temperature can be given in rev-vdW-DF2 and RPBE. The precursor's carbon has no sink in the model's main runs, so any that stays shuts the face, and limits the growth by assumption. A lack of deposition by the precursor alone, or a window's upper end, is therefore no sign that it's stable. In the other limit, if its carbon can also become graphite with no barrier, which may be too easy, the precursor alone first goes on depositing at 175 °C in rev-vdW-DF2. Only bare C atoms and chains become graphite, so any other fragments can jam the face, and delay that by over 100 K.", "r²SCAN+rVV10": 673.0, "optB88-vdW": 598.0}, {"member": "PtF6", "note": "None up to 923 K in rev-vdW-DF2, r²SCAN+rVV10, optB88-vdW and RPBE. PtF4 leaves as fast as its vapour pressure in the model allows at 50 to 75 °C in rev-vdW-DF2; 175 °C in r²SCAN+rVV10; 125 °C in optB88-vdW. That rate is an upper bound, and the pressure can be several powers of ten off, so any etching, onset or end of growth there is unsure."}], "agreement": {"margin": 25.0, "all methods but RPBE": {"on_each_member's_sign": {"agree": 4, "disagree": 0}, "on_each_pair's_order": {"agree": 5, "disagree": 0, "too_close_to_tell": 1}}, "all methods": {"on_each_member's_sign": {"agree": 4, "disagree": 0}, "on_each_pair's_order": {"agree": 4, "disagree": 1, "too_close_to_tell": 1}}, "r²SCAN+rVV10 against optB88-vdW": {"on_each_member's_sign": {"agree": 4, "disagree": 0}, "on_each_pair's_order": {"agree": 5, "disagree": 0, "too_close_to_tell": 1}, "mean_difference": 18.8, "mean_absolute_difference_as_percent_of_the_mean_size": 4.6, "mean_absolute_difference_in_changes_between_members_as_percent_of_their_mean_size": 25.0}, "rev-vdW-DF2 against optB88-vdW": {"on_each_member's_sign": {"agree": 3, "disagree": 0}, "on_each_pair's_order": {"agree": 2, "disagree": 0, "too_close_to_tell": 1}, "mean_difference": 0.0, "mean_absolute_difference_as_percent_of_the_mean_size": 0.0, "mean_absolute_difference_in_changes_between_members_as_percent_of_their_mean_size": 0.0}, "RPBE against optB88-vdW": {"on_each_member's_sign": {"agree": 2, "disagree": 0}, "on_each_pair's_order": {"agree": 0, "disagree": 1}, "mean_difference": 75.0, "mean_absolute_difference_as_percent_of_the_mean_size": 20.8, "mean_absolute_difference_in_changes_between_members_as_percent_of_their_mean_size": 200.0}}}, {"quantity": "the lowest temperature at which one dose of the precursor by itself leaves a C atom a nm² in broken ligands, in K", "methods_and_checks": ["Our own mean-field simulations of thermal ALD on one face of the film, every 25 °C from 50 to 650 °C, with rate constants from plane-wave DFT: rev-vdW-DF2's structures and vibrations, and each functional's single points. Doses are 10 Pa of the precursor for 2 s and 100 Pa of each co-reactant for 10 s. optB88-vdW is close kin to rev-vdW-DF2, and RPBE has no dispersion, which can give a molecule a false barrier to landing. The model has only the film's own surface and buries free carbon only where a quantity says so, so it can miss the decomposition that ends a real window. It assumes that by-products never return, so that an uphill cycle can run, that a dose of Si or B limits itself, and that just one layer of a compound film can react in a cycle, and mixes freely. It also assumes that H and a co-reactant's own species don't crowd the precursor's, though in DFT's layers they do. Many windows rest on that, so a note gives rev-vdW-DF2's value with shared crowding where it differs. Each cycle has its own list of steps, whose choice can change a carbon-bearing precursor's growth hundreds of times, and decide whether there is any. A full layer can jam, since a step's products need their whole size in it, which can give a false lack of growth. Growth can be very sensitive to those sizes: making one residue 7% smaller cut one cycle's a hundredfold, and giving fragments that differ only in H their own sizes, in place of one, moved some onsets by over 200 K, in several functionals alike. Growth counts as the film's where it's near its composition, the precursor doesn't go on depositing with its residues, and no one foreign solid stays favoured, with over one atom a nm² of its foreign elements on the face, through all the doses (in unlimited growth, the precursor's) of the last cycle, or of most of the last ones where they swing. One usually is after some dose, so a real film may be impure. Growth doesn't count as self-limited where a longer dose of the precursor, or of a co-reactant with Al or Zn, was found to raise the deposit steeply, to several layers. All four functionals put every checked deposition from a halide, a carbonyl or RuO4 too far uphill, by about half of its enthalpy's mean size, so a lack of growth, or etching, may be false even where they agree. This model missed our pass mark against published processes (70% of each outcome right, and temperatures within 50 K, better than guessing their median and 75% in order). So did an earlier version, whose cases guided its changes. It ran at its own doses, on flat faces, and is fitted to no case, but wasn't built blind to any. Growth counted, self-limited or not, at any temperature that the paper tried, unless one foreign solid stayed favoured. The figures are rev-vdW-DF2's. Its new cases are too few for a pass. Of 6 processes that grew the metal, it grew it in 3, but all of those are just old cases with one more dose. In 6 that grew an oxide or a nitride, it grew no metal, but nothing else either. For 7 precursors, its temperatures of decomposition were a mean 219 K from the published ones (42% of the absolute temperature; +162 K with its sign), or 120 K (23%; +40 K) if their carbon can become graphite, against 85 K for guessing their median. Many of the published ones are only upper bounds, and one is disputed. On the old cases, which are no test of the changes, it grew the metal in 19 of the 24 that did (RPBE in 4, and rev-vdW-DF2 in 2 if every adsorbate crowds every other), and wrongly in 3 of the 11 that didn't. It was off by 78 K (16%; +58 K) in 18 lowest reported temperatures of growth, against 47 K for guessing, and by 267 K (50%; +255 K) in 8 of decomposition, or 126 K (24%; +37 K) with graphite, against 86 K. Temperatures outside 50 to 650 °C count as those ends, and without graphite 9 of the 15 precursors didn't decompose below 650 °C. Most of the processes that grew the metal burn the ligands of Ru, Rh or Ir, and none confirms the model's growth from a chloride, or of a silicide or an aluminide. The model also missed our pass mark on published processes for Co, Cu, Ni, Pt, W and four nitrides, with no silicide or aluminide among them. They were listed beforehand, but the model was then changed after runs on closely related cycles, and a few weren't calculated. In rev-vdW-DF2 it grew the metal in 13 of 15 that did (7 if every adsorbate crowds every other, and 4 in RPBE), though two of those were only a Cu precursor's own decomposition. The count stayed at 13 until more of nitrogen's steps were added, which made it 14, but that came after these results had been seen, so the gain is no test. It grew the metal in just 2 of 12 more that had been set aside as poorer tests. It grew a conducting nitride in 2 of 10 that did, and only from 450 °C. Of 28 that gave an oxide, another nitride or nothing, it wrongly grew the conductor in 11 (4 with that crowding), and nothing in 14. With O₂ or O₃ as the only co-reactant, all 12 processes of Co, Cu, Ni and W really gave oxides, but it gave the metal in 7. It was off by a mean 122 K (23% of the absolute temperature; +89 K with its sign) in 11 lowest reported temperatures of growth, most of all on the nitrides, against 79 K for guessing their median. In 11 temperatures of decomposition, many only bounds and none on Cu or Ni, it was off by 264 K (51%; +264 K), or 135 K (26%; +84 K) with graphite, against 66 K. Those figures count as 650 °C the 2 that didn't grow below that, and the 7 that didn't decompose (1 with graphite)."], "members": [{"member": "Pt(CH2CHCH2)2", "note": "Perhaps lower in rev-vdW-DF2, r²SCAN+rVV10 and optB88-vdW. As the precursor lands, a ligand already lets go of much of its hold on the metal, so its binding includes that, and its first barriers aren't those of the whole molecule. Whether a search finds such a form is partly chance, and can make similar precursors' binding differ by over 2 eV. The precursor's carbon has no sink in the model's main runs, so any that stays shuts the face, and limits the growth by assumption. A lack of deposition by the precursor alone, or a window's upper end, is therefore no sign that it's stable. In the other limit, if its carbon can also become graphite with no barrier, which may be too easy, the precursor alone first goes on depositing at 50 °C in rev-vdW-DF2. Only bare C atoms and chains become graphite, so any other fragments can jam the face, and delay that by over 100 K.", "rev-vdW-DF2": 323.0, "r²SCAN+rVV10": 323.0, "optB88-vdW": 323.0, "RPBE": 348.0}, {"member": "Pt(CH3)2(CO)2", "note": "Perhaps lower in rev-vdW-DF2, r²SCAN+rVV10, optB88-vdW and RPBE. The precursor's carbon has no sink in the model's main runs, so any that stays shuts the face, and limits the growth by assumption. A lack of deposition by the precursor alone, or a window's upper end, is therefore no sign that it's stable. In the other limit, if its carbon can also become graphite with no barrier, which may be too easy, the precursor alone first goes on depositing at 125 °C in rev-vdW-DF2. Only bare C atoms and chains become graphite, so any other fragments can jam the face, and delay that by over 100 K.", "rev-vdW-DF2": 323.0, "r²SCAN+rVV10": 323.0, "optB88-vdW": 323.0, "RPBE": 323.0}, {"member": "Pt(CH3)2(cod)", "note": "None up to 923 K in RPBE. Perhaps lower in rev-vdW-DF2, r²SCAN+rVV10 and optB88-vdW. As the precursor lands, a ligand already lets go of much of its hold on the metal, so its binding includes that, and its first barriers aren't those of the whole molecule. Whether a search finds such a form is partly chance, and can make similar precursors' binding differ by over 2 eV. The precursor's carbon has no sink in the model's main runs, so any that stays shuts the face, and limits the growth by assumption. A lack of deposition by the precursor alone, or a window's upper end, is therefore no sign that it's stable. In the other limit, if its carbon can also become graphite with no barrier, which may be too easy, the precursor alone first goes on depositing at 450 °C in rev-vdW-DF2. Only bare C atoms and chains become graphite, so any other fragments can jam the face, and delay that by over 100 K.", "rev-vdW-DF2": 323.0, "r²SCAN+rVV10": 323.0, "optB88-vdW": 323.0}, {"member": "Pt(CH3)3Cp", "note": "None up to 923 K in RPBE. Perhaps lower in rev-vdW-DF2, r²SCAN+rVV10 and optB88-vdW. As the precursor lands, a ligand already lets go of much of its hold on the metal, so its binding includes that, and its first barriers aren't those of the whole molecule. Whether a search finds such a form is partly chance, and can make similar precursors' binding differ by over 2 eV. The precursor's carbon has no sink in the model's main runs, so any that stays shuts the face, and limits the growth by assumption. A lack of deposition by the precursor alone, or a window's upper end, is therefore no sign that it's stable. In the other limit, if its carbon can also become graphite with no barrier, which may be too easy, the precursor alone first goes on depositing at 425 °C in rev-vdW-DF2. Only bare C atoms and chains become graphite, so any other fragments can jam the face, and delay that by over 100 K.", "rev-vdW-DF2": 323.0, "r²SCAN+rVV10": 323.0, "optB88-vdW": 323.0}, {"member": "Pt(MeCp)(CH3)3", "note": "None up to 923 K in RPBE. Perhaps lower in rev-vdW-DF2, r²SCAN+rVV10 and optB88-vdW. The precursor's carbon has no sink in the model's main runs, so any that stays shuts the face, and limits the growth by assumption. A lack of deposition by the precursor alone, or a window's upper end, is therefore no sign that it's stable. In the other limit, if its carbon can also become graphite with no barrier, which may be too easy, the precursor alone first goes on depositing at 425 °C in rev-vdW-DF2. Only bare C atoms and chains become graphite, so any other fragments can jam the face, and delay that by over 100 K.", "rev-vdW-DF2": 323.0, "r²SCAN+rVV10": 323.0, "optB88-vdW": 323.0}, {"member": "Pt(acac)2", "note": "None up to 923 K in RPBE. Perhaps lower in rev-vdW-DF2, r²SCAN+rVV10 and optB88-vdW. The precursor's carbon has no sink in the model's main runs, so any that stays shuts the face, and limits the growth by assumption. A lack of deposition by the precursor alone, or a window's upper end, is therefore no sign that it's stable. In the other limit, if its carbon can also become graphite with no barrier, which may be too easy, the precursor alone first goes on depositing at 175 °C in rev-vdW-DF2. Only bare C atoms and chains become graphite, so any other fragments can jam the face, and delay that by over 100 K.", "rev-vdW-DF2": 323.0, "r²SCAN+rVV10": 323.0, "optB88-vdW": 323.0}], "agreement": {"margin": 25.0, "all methods but RPBE": {"on_each_member's_sign": {"agree": 6, "disagree": 0}, "on_each_pair's_order": {"agree": 0, "disagree": 0, "too_close_to_tell": 15}}, "all methods": {"on_each_member's_sign": {"agree": 6, "disagree": 0}, "on_each_pair's_order": {"agree": 0, "disagree": 0, "too_close_to_tell": 15}}, "r²SCAN+rVV10 against rev-vdW-DF2": {"on_each_member's_sign": {"agree": 6, "disagree": 0}, "on_each_pair's_order": {"agree": 0, "disagree": 0, "too_close_to_tell": 15}, "mean_difference": 0.0, "mean_absolute_difference_as_percent_of_the_mean_size": 0.0, "mean_absolute_difference_in_changes_between_members_as_percent_of_their_mean_size": null}, "optB88-vdW against rev-vdW-DF2": {"on_each_member's_sign": {"agree": 6, "disagree": 0}, "on_each_pair's_order": {"agree": 0, "disagree": 0, "too_close_to_tell": 15}, "mean_difference": 0.0, "mean_absolute_difference_as_percent_of_the_mean_size": 0.0, "mean_absolute_difference_in_changes_between_members_as_percent_of_their_mean_size": null}, "RPBE against rev-vdW-DF2": {"on_each_member's_sign": {"agree": 2, "disagree": 0}, "on_each_pair's_order": {"agree": 0, "disagree": 0, "too_close_to_tell": 1}, "mean_difference": 12.5, "mean_absolute_difference_as_percent_of_the_mean_size": 3.9, "mean_absolute_difference_in_changes_between_members_as_percent_of_their_mean_size": null}}}, {"quantity": "the lowest temperature at which the precursor by itself goes on depositing if its carbon can also become graphite with no barrier, in K", "methods_and_checks": ["Our own mean-field simulations of thermal ALD on one face of the film, every 25 °C from 50 to 650 °C, with rate constants from plane-wave DFT: rev-vdW-DF2's structures and vibrations, and each functional's single points. Doses are 10 Pa of the precursor for 2 s and 100 Pa of each co-reactant for 10 s. optB88-vdW is close kin to rev-vdW-DF2, and RPBE has no dispersion, which can give a molecule a false barrier to landing. The model has only the film's own surface and buries free carbon only where a quantity says so, so it can miss the decomposition that ends a real window. It assumes that by-products never return, so that an uphill cycle can run, that a dose of Si or B limits itself, and that just one layer of a compound film can react in a cycle, and mixes freely. It also assumes that H and a co-reactant's own species don't crowd the precursor's, though in DFT's layers they do. Many windows rest on that, so a note gives rev-vdW-DF2's value with shared crowding where it differs. Each cycle has its own list of steps, whose choice can change a carbon-bearing precursor's growth hundreds of times, and decide whether there is any. A full layer can jam, since a step's products need their whole size in it, which can give a false lack of growth. Growth can be very sensitive to those sizes: making one residue 7% smaller cut one cycle's a hundredfold, and giving fragments that differ only in H their own sizes, in place of one, moved some onsets by over 200 K, in several functionals alike. Growth counts as the film's where it's near its composition, the precursor doesn't go on depositing with its residues, and no one foreign solid stays favoured, with over one atom a nm² of its foreign elements on the face, through all the doses (in unlimited growth, the precursor's) of the last cycle, or of most of the last ones where they swing. One usually is after some dose, so a real film may be impure. Growth doesn't count as self-limited where a longer dose of the precursor, or of a co-reactant with Al or Zn, was found to raise the deposit steeply, to several layers. All four functionals put every checked deposition from a halide, a carbonyl or RuO4 too far uphill, by about half of its enthalpy's mean size, so a lack of growth, or etching, may be false even where they agree. This model missed our pass mark against published processes (70% of each outcome right, and temperatures within 50 K, better than guessing their median and 75% in order). So did an earlier version, whose cases guided its changes. It ran at its own doses, on flat faces, and is fitted to no case, but wasn't built blind to any. Growth counted, self-limited or not, at any temperature that the paper tried, unless one foreign solid stayed favoured. The figures are rev-vdW-DF2's. Its new cases are too few for a pass. Of 6 processes that grew the metal, it grew it in 3, but all of those are just old cases with one more dose. In 6 that grew an oxide or a nitride, it grew no metal, but nothing else either. For 7 precursors, its temperatures of decomposition were a mean 219 K from the published ones (42% of the absolute temperature; +162 K with its sign), or 120 K (23%; +40 K) if their carbon can become graphite, against 85 K for guessing their median. Many of the published ones are only upper bounds, and one is disputed. On the old cases, which are no test of the changes, it grew the metal in 19 of the 24 that did (RPBE in 4, and rev-vdW-DF2 in 2 if every adsorbate crowds every other), and wrongly in 3 of the 11 that didn't. It was off by 78 K (16%; +58 K) in 18 lowest reported temperatures of growth, against 47 K for guessing, and by 267 K (50%; +255 K) in 8 of decomposition, or 126 K (24%; +37 K) with graphite, against 86 K. Temperatures outside 50 to 650 °C count as those ends, and without graphite 9 of the 15 precursors didn't decompose below 650 °C. Most of the processes that grew the metal burn the ligands of Ru, Rh or Ir, and none confirms the model's growth from a chloride, or of a silicide or an aluminide. The model also missed our pass mark on published processes for Co, Cu, Ni, Pt, W and four nitrides, with no silicide or aluminide among them. They were listed beforehand, but the model was then changed after runs on closely related cycles, and a few weren't calculated. In rev-vdW-DF2 it grew the metal in 13 of 15 that did (7 if every adsorbate crowds every other, and 4 in RPBE), though two of those were only a Cu precursor's own decomposition. The count stayed at 13 until more of nitrogen's steps were added, which made it 14, but that came after these results had been seen, so the gain is no test. It grew the metal in just 2 of 12 more that had been set aside as poorer tests. It grew a conducting nitride in 2 of 10 that did, and only from 450 °C. Of 28 that gave an oxide, another nitride or nothing, it wrongly grew the conductor in 11 (4 with that crowding), and nothing in 14. With O₂ or O₃ as the only co-reactant, all 12 processes of Co, Cu, Ni and W really gave oxides, but it gave the metal in 7. It was off by a mean 122 K (23% of the absolute temperature; +89 K with its sign) in 11 lowest reported temperatures of growth, most of all on the nitrides, against 79 K for guessing their median. In 11 temperatures of decomposition, many only bounds and none on Cu or Ni, it was off by 264 K (51%; +264 K), or 135 K (26%; +84 K) with graphite, against 66 K. Those figures count as 650 °C the 2 that didn't grow below that, and the 7 that didn't decompose (1 with graphite)."], "members": [{"member": "Pt(CH2CHCH2)2", "note": "Perhaps lower in rev-vdW-DF2, r²SCAN+rVV10 and optB88-vdW. As the precursor lands, a ligand already lets go of much of its hold on the metal, so its binding includes that, and its first barriers aren't those of the whole molecule. Whether a search finds such a form is partly chance, and can make similar precursors' binding differ by over 2 eV. The precursor's carbon has no sink in the model's main runs, so any that stays shuts the face, and limits the growth by assumption. A lack of deposition by the precursor alone, or a window's upper end, is therefore no sign that it's stable. In the other limit, if its carbon can also become graphite with no barrier, which may be too easy, the precursor alone first goes on depositing at 50 °C in rev-vdW-DF2. Only bare C atoms and chains become graphite, so any other fragments can jam the face, and delay that by over 100 K.", "rev-vdW-DF2": 323.0, "r²SCAN+rVV10": 323.0, "optB88-vdW": 323.0, "RPBE": 473.0}, {"member": "Pt(CH3)2(CO)2", "note": "With shared crowding, 473 K. The precursor's carbon has no sink in the model's main runs, so any that stays shuts the face, and limits the growth by assumption. A lack of deposition by the precursor alone, or a window's upper end, is therefore no sign that it's stable. In the other limit, if its carbon can also become graphite with no barrier, which may be too easy, the precursor alone first goes on depositing at 125 °C in rev-vdW-DF2. Only bare C atoms and chains become graphite, so any other fragments can jam the face, and delay that by over 100 K.", "rev-vdW-DF2": 398.0, "r²SCAN+rVV10": 398.0, "optB88-vdW": 398.0, "RPBE": 398.0}, {"member": "Pt(CH3)2(cod)", "note": "No temperature can be given in RPBE. With shared crowding, 673 K. As the precursor lands, a ligand already lets go of much of its hold on the metal, so its binding includes that, and its first barriers aren't those of the whole molecule. Whether a search finds such a form is partly chance, and can make similar precursors' binding differ by over 2 eV. The precursor's carbon has no sink in the model's main runs, so any that stays shuts the face, and limits the growth by assumption. A lack of deposition by the precursor alone, or a window's upper end, is therefore no sign that it's stable. In the other limit, if its carbon can also become graphite with no barrier, which may be too easy, the precursor alone first goes on depositing at 450 °C in rev-vdW-DF2. Only bare C atoms and chains become graphite, so any other fragments can jam the face, and delay that by over 100 K.", "rev-vdW-DF2": 723.0, "r²SCAN+rVV10": 773.0, "optB88-vdW": 673.0}, {"member": "Pt(CH3)3Cp", "note": "No temperature can be given in RPBE. With shared crowding, 723 K. As the precursor lands, a ligand already lets go of much of its hold on the metal, so its binding includes that, and its first barriers aren't those of the whole molecule. Whether a search finds such a form is partly chance, and can make similar precursors' binding differ by over 2 eV. The precursor's carbon has no sink in the model's main runs, so any that stays shuts the face, and limits the growth by assumption. A lack of deposition by the precursor alone, or a window's upper end, is therefore no sign that it's stable. In the other limit, if its carbon can also become graphite with no barrier, which may be too easy, the precursor alone first goes on depositing at 425 °C in rev-vdW-DF2. Only bare C atoms and chains become graphite, so any other fragments can jam the face, and delay that by over 100 K.", "rev-vdW-DF2": 698.0, "r²SCAN+rVV10": 773.0, "optB88-vdW": 698.0}, {"member": "Pt(MeCp)(CH3)3", "note": "No temperature can be given in RPBE. With shared crowding, 673 K. The precursor's carbon has no sink in the model's main runs, so any that stays shuts the face, and limits the growth by assumption. A lack of deposition by the precursor alone, or a window's upper end, is therefore no sign that it's stable. In the other limit, if its carbon can also become graphite with no barrier, which may be too easy, the precursor alone first goes on depositing at 425 °C in rev-vdW-DF2. Only bare C atoms and chains become graphite, so any other fragments can jam the face, and delay that by over 100 K.", "rev-vdW-DF2": 698.0, "r²SCAN+rVV10": 748.0, "optB88-vdW": 498.0}, {"member": "Pt(acac)2", "note": "No temperature can be given in RPBE. With shared crowding, 473 K. The precursor's carbon has no sink in the model's main runs, so any that stays shuts the face, and limits the growth by assumption. A lack of deposition by the precursor alone, or a window's upper end, is therefore no sign that it's stable. In the other limit, if its carbon can also become graphite with no barrier, which may be too easy, the precursor alone first goes on depositing at 175 °C in rev-vdW-DF2. Only bare C atoms and chains become graphite, so any other fragments can jam the face, and delay that by over 100 K.", "rev-vdW-DF2": 448.0, "r²SCAN+rVV10": 423.0, "optB88-vdW": 473.0}], "agreement": {"margin": 25.0, "all methods but RPBE": {"on_each_member's_sign": {"agree": 6, "disagree": 0}, "on_each_pair's_order": {"agree": 10, "disagree": 0, "too_close_to_tell": 5}}, "all methods": {"on_each_member's_sign": {"agree": 6, "disagree": 0}, "on_each_pair's_order": {"agree": 9, "disagree": 1, "too_close_to_tell": 5}}, "r²SCAN+rVV10 against rev-vdW-DF2": {"on_each_member's_sign": {"agree": 6, "disagree": 0}, "on_each_pair's_order": {"agree": 11, "disagree": 0, "too_close_to_tell": 4}, "mean_difference": 25.0, "mean_absolute_difference_as_percent_of_the_mean_size": 6.1, "mean_absolute_difference_in_changes_between_members_as_percent_of_their_mean_size": 22.2}, "optB88-vdW against rev-vdW-DF2": {"on_each_member's_sign": {"agree": 6, "disagree": 0}, "on_each_pair's_order": {"agree": 11, "disagree": 0, "too_close_to_tell": 4}, "mean_difference": -37.5, "mean_absolute_difference_as_percent_of_the_mean_size": 8.4, "mean_absolute_difference_in_changes_between_members_as_percent_of_their_mean_size": 40.5}, "RPBE against rev-vdW-DF2": {"on_each_member's_sign": {"agree": 2, "disagree": 0}, "on_each_pair's_order": {"agree": 0, "disagree": 1}, "mean_difference": 75.0, "mean_absolute_difference_as_percent_of_the_mean_size": 20.8, "mean_absolute_difference_in_changes_between_members_as_percent_of_their_mean_size": 200.0}}}, {"quantity": "the width of the film's window of self-limited growth up to 400 °C, in K (25 for each temperature in it)", "methods_and_checks": ["Our own mean-field simulations of thermal ALD on one face of the film, every 25 °C from 50 to 650 °C, with rate constants from plane-wave DFT: rev-vdW-DF2's structures and vibrations, and each functional's single points. Doses are 10 Pa of the precursor for 2 s and 100 Pa of each co-reactant for 10 s. optB88-vdW is close kin to rev-vdW-DF2, and RPBE has no dispersion, which can give a molecule a false barrier to landing. The model has only the film's own surface and buries free carbon only where a quantity says so, so it can miss the decomposition that ends a real window. It assumes that by-products never return, so that an uphill cycle can run, that a dose of Si or B limits itself, and that just one layer of a compound film can react in a cycle, and mixes freely. It also assumes that H and a co-reactant's own species don't crowd the precursor's, though in DFT's layers they do. Many windows rest on that, so a note gives rev-vdW-DF2's value with shared crowding where it differs. Each cycle has its own list of steps, whose choice can change a carbon-bearing precursor's growth hundreds of times, and decide whether there is any. A full layer can jam, since a step's products need their whole size in it, which can give a false lack of growth. Growth can be very sensitive to those sizes: making one residue 7% smaller cut one cycle's a hundredfold, and giving fragments that differ only in H their own sizes, in place of one, moved some onsets by over 200 K, in several functionals alike. Growth counts as the film's where it's near its composition, the precursor doesn't go on depositing with its residues, and no one foreign solid stays favoured, with over one atom a nm² of its foreign elements on the face, through all the doses (in unlimited growth, the precursor's) of the last cycle, or of most of the last ones where they swing. One usually is after some dose, so a real film may be impure. Growth doesn't count as self-limited where a longer dose of the precursor, or of a co-reactant with Al or Zn, was found to raise the deposit steeply, to several layers. All four functionals put every checked deposition from a halide, a carbonyl or RuO4 too far uphill, by about half of its enthalpy's mean size, so a lack of growth, or etching, may be false even where they agree. This model missed our pass mark against published processes (70% of each outcome right, and temperatures within 50 K, better than guessing their median and 75% in order). So did an earlier version, whose cases guided its changes. It ran at its own doses, on flat faces, and is fitted to no case, but wasn't built blind to any. Growth counted, self-limited or not, at any temperature that the paper tried, unless one foreign solid stayed favoured. The figures are rev-vdW-DF2's. Its new cases are too few for a pass. Of 6 processes that grew the metal, it grew it in 3, but all of those are just old cases with one more dose. In 6 that grew an oxide or a nitride, it grew no metal, but nothing else either. For 7 precursors, its temperatures of decomposition were a mean 219 K from the published ones (42% of the absolute temperature; +162 K with its sign), or 120 K (23%; +40 K) if their carbon can become graphite, against 85 K for guessing their median. Many of the published ones are only upper bounds, and one is disputed. On the old cases, which are no test of the changes, it grew the metal in 19 of the 24 that did (RPBE in 4, and rev-vdW-DF2 in 2 if every adsorbate crowds every other), and wrongly in 3 of the 11 that didn't. It was off by 78 K (16%; +58 K) in 18 lowest reported temperatures of growth, against 47 K for guessing, and by 267 K (50%; +255 K) in 8 of decomposition, or 126 K (24%; +37 K) with graphite, against 86 K. Temperatures outside 50 to 650 °C count as those ends, and without graphite 9 of the 15 precursors didn't decompose below 650 °C. Most of the processes that grew the metal burn the ligands of Ru, Rh or Ir, and none confirms the model's growth from a chloride, or of a silicide or an aluminide. The model also missed our pass mark on published processes for Co, Cu, Ni, Pt, W and four nitrides, with no silicide or aluminide among them. They were listed beforehand, but the model was then changed after runs on closely related cycles, and a few weren't calculated. In rev-vdW-DF2 it grew the metal in 13 of 15 that did (7 if every adsorbate crowds every other, and 4 in RPBE), though two of those were only a Cu precursor's own decomposition. The count stayed at 13 until more of nitrogen's steps were added, which made it 14, but that came after these results had been seen, so the gain is no test. It grew the metal in just 2 of 12 more that had been set aside as poorer tests. It grew a conducting nitride in 2 of 10 that did, and only from 450 °C. Of 28 that gave an oxide, another nitride or nothing, it wrongly grew the conductor in 11 (4 with that crowding), and nothing in 14. With O₂ or O₃ as the only co-reactant, all 12 processes of Co, Cu, Ni and W really gave oxides, but it gave the metal in 7. It was off by a mean 122 K (23% of the absolute temperature; +89 K with its sign) in 11 lowest reported temperatures of growth, most of all on the nitrides, against 79 K for guessing their median. In 11 temperatures of decomposition, many only bounds and none on Cu or Ni, it was off by 264 K (51%; +264 K), or 135 K (26%; +84 K) with graphite, against 66 K. Those figures count as 650 °C the 2 that didn't grow below that, and the 7 that didn't decompose (1 with graphite)."], "members": [{"member": "Pt(CH2CHCH2)2", "note": "As the precursor lands, a ligand already lets go of much of its hold on the metal, so its binding includes that, and its first barriers aren't those of the whole molecule. Whether a search finds such a form is partly chance, and can make similar precursors' binding differ by over 2 eV. The precursor's carbon has no sink in the model's main runs, so any that stays shuts the face, and limits the growth by assumption. A lack of deposition by the precursor alone, or a window's upper end, is therefore no sign that it's stable. In the other limit, if its carbon can also become graphite with no barrier, which may be too easy, the precursor alone first goes on depositing at 50 °C in rev-vdW-DF2. Only bare C atoms and chains become graphite, so any other fragments can jam the face, and delay that by over 100 K. Growth counts as self-limited at 300 to 325 °C in rev-vdW-DF2; 350 to 400 °C in r²SCAN+rVV10; 250 to 275 °C in optB88-vdW, though it's unlimited at a lower temperature. Only thresholds tell the two apart, so it may still rise in step with the dose. ", "rev-vdW-DF2": 0.0, "r²SCAN+rVV10": 0.0, "optB88-vdW": 0.0, "RPBE": 0.0}, {"member": "Pt(CH3)2(CO)2", "note": "The precursor's carbon has no sink in the model's main runs, so any that stays shuts the face, and limits the growth by assumption. A lack of deposition by the precursor alone, or a window's upper end, is therefore no sign that it's stable. In the other limit, if its carbon can also become graphite with no barrier, which may be too easy, the precursor alone first goes on depositing at 125 °C in rev-vdW-DF2. Only bare C atoms and chains become graphite, so any other fragments can jam the face, and delay that by over 100 K.", "rev-vdW-DF2": 0.0, "r²SCAN+rVV10": 0.0, "optB88-vdW": 0.0, "RPBE": 0.0}, {"member": "Pt(CH3)2(cod)", "note": "As the precursor lands, a ligand already lets go of much of its hold on the metal, so its binding includes that, and its first barriers aren't those of the whole molecule. Whether a search finds such a form is partly chance, and can make similar precursors' binding differ by over 2 eV. The precursor's carbon has no sink in the model's main runs, so any that stays shuts the face, and limits the growth by assumption. A lack of deposition by the precursor alone, or a window's upper end, is therefore no sign that it's stable. In the other limit, if its carbon can also become graphite with no barrier, which may be too easy, the precursor alone first goes on depositing at 450 °C in rev-vdW-DF2. Only bare C atoms and chains become graphite, so any other fragments can jam the face, and delay that by over 100 K.", "rev-vdW-DF2": 0.0, "r²SCAN+rVV10": 0.0, "optB88-vdW": 0.0, "RPBE": 0.0}, {"member": "Pt(CH3)3Cp", "note": "As the precursor lands, a ligand already lets go of much of its hold on the metal, so its binding includes that, and its first barriers aren't those of the whole molecule. Whether a search finds such a form is partly chance, and can make similar precursors' binding differ by over 2 eV. The precursor's carbon has no sink in the model's main runs, so any that stays shuts the face, and limits the growth by assumption. A lack of deposition by the precursor alone, or a window's upper end, is therefore no sign that it's stable. In the other limit, if its carbon can also become graphite with no barrier, which may be too easy, the precursor alone first goes on depositing at 425 °C in rev-vdW-DF2. Only bare C atoms and chains become graphite, so any other fragments can jam the face, and delay that by over 100 K.", "rev-vdW-DF2": 0.0, "r²SCAN+rVV10": 0.0, "optB88-vdW": 0.0, "RPBE": 0.0}, {"member": "Pt(MeCp)(CH3)3", "note": "The precursor's carbon has no sink in the model's main runs, so any that stays shuts the face, and limits the growth by assumption. A lack of deposition by the precursor alone, or a window's upper end, is therefore no sign that it's stable. In the other limit, if its carbon can also become graphite with no barrier, which may be too easy, the precursor alone first goes on depositing at 425 °C in rev-vdW-DF2. Only bare C atoms and chains become graphite, so any other fragments can jam the face, and delay that by over 100 K.", "rev-vdW-DF2": 0.0, "r²SCAN+rVV10": 0.0, "optB88-vdW": 0.0, "RPBE": 0.0}, {"member": "Pt(PF3)4", "note": "Its outcome depends on steps whose tops weren't found.", "rev-vdW-DF2": 0.0, "r²SCAN+rVV10": 0.0, "optB88-vdW": 0.0, "RPBE": 0.0}, {"member": "Pt(acac)2", "note": "The precursor's carbon has no sink in the model's main runs, so any that stays shuts the face, and limits the growth by assumption. A lack of deposition by the precursor alone, or a window's upper end, is therefore no sign that it's stable. In the other limit, if its carbon can also become graphite with no barrier, which may be too easy, the precursor alone first goes on depositing at 175 °C in rev-vdW-DF2. Only bare C atoms and chains become graphite, so any other fragments can jam the face, and delay that by over 100 K.", "rev-vdW-DF2": 0.0, "r²SCAN+rVV10": 0.0, "optB88-vdW": 0.0, "RPBE": 0.0}, {"member": "PtF6", "note": "With shared crowding, 25 K. At 100 °C rev-vdW-DF2 favours solid PtF4 after PtF6, by 0.26 eV an atom. The model keeps such atoms on top, for another dose to remove, so a real film may be less pure, or that solid. PtF4 or PtF5 leaves as fast as its vapour pressure in the model allows at 50 to 75 °C in rev-vdW-DF2; 175 to 225 °C in r²SCAN+rVV10; 100 to 150 °C in optB88-vdW. That rate is an upper bound, and the pressure can be several powers of ten off, so any etching, onset or end of growth there is unsure. At 125 to 150 °C in r²SCAN+rVV10 the cycles don't settle, but swing, and their mean is given. Such swings need the model's uniform layer, and may not be real.", "rev-vdW-DF2": 75.0, "r²SCAN+rVV10": 125.0, "optB88-vdW": 75.0, "RPBE": 0.0}], "agreement": {"margin": 25.0, "all methods but RPBE": {"on_each_member's_sign": {"agree": 1, "disagree": 0, "too_close_to_tell": 7}, "on_each_pair's_order": {"agree": 7, "disagree": 0, "too_close_to_tell": 21}}, "all methods": {"on_each_member's_sign": {"agree": 0, "disagree": 0, "too_close_to_tell": 8}, "on_each_pair's_order": {"agree": 0, "disagree": 0, "too_close_to_tell": 28}}, "r²SCAN+rVV10 against rev-vdW-DF2": {"on_each_member's_sign": {"agree": 1, "disagree": 0, "too_close_to_tell": 7}, "on_each_pair's_order": {"agree": 7, "disagree": 0, "too_close_to_tell": 21}, "mean_difference": 6.25, "mean_absolute_difference_as_percent_of_the_mean_size": null, "mean_absolute_difference_in_changes_between_members_as_percent_of_their_mean_size": null}, "optB88-vdW against rev-vdW-DF2": {"on_each_member's_sign": {"agree": 1, "disagree": 0, "too_close_to_tell": 7}, "on_each_pair's_order": {"agree": 7, "disagree": 0, "too_close_to_tell": 21}, "mean_difference": 0.0, "mean_absolute_difference_as_percent_of_the_mean_size": null, "mean_absolute_difference_in_changes_between_members_as_percent_of_their_mean_size": null}, "RPBE against rev-vdW-DF2": {"on_each_member's_sign": {"agree": 0, "disagree": 0, "too_close_to_tell": 8}, "on_each_pair's_order": {"agree": 0, "disagree": 0, "too_close_to_tell": 28}, "mean_difference": -9.38, "mean_absolute_difference_as_percent_of_the_mean_size": null, "mean_absolute_difference_in_changes_between_members_as_percent_of_their_mean_size": null}}}]}